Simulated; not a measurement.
{"formula": "ScPd2Al4", "space_group": "Pnma", "property": "orbital make-up of the electronic states", "method": {"name": "r²SCAN, with Löwdin's projections of the states", "program": "our DFT code", "known_error": "In our tests on 61 crystals, our DFT code and VASP agreed within 0.05 eV on a centre and 1 point on a share nine times in ten, but another choice of orbitals often changes a share by 10 to 60% of itself, and typically moves a centre by 0.1 eV, or by 0.3 for an early metal's d and 0.7 for a metal's p."}, "notes": ["Our DFT code projects the states on free atoms' orbitals, made orthogonal by Löwdin's method, and our own script averages over energy, so counts and shares are approximate.", "A shell's centre is the mean energy of the middle 80% of its filled states, over all its element's atoms, and its marks are the means around their 10% and 90% points. Its count includes its share of the bonds, so a formally empty shell has one too.", "Energies are from the Fermi level, and states are counted down to −12 eV, or −17 for Sc 3d and Al 3p. A shell may have gaps between its marks, so its centre is a mean and needn't be a level. Weight in a distant band can pull a mark far out, and the centre too.", "Densities of states are of both spins, and are converged to about 5%, except beside narrow peaks and in dips. Those at the Fermi level are averaged over about 0.1 eV, so beside a steep edge they take in its tail.", "The rest of the states lies in shells that aren't named, such as most elements' outer s, or in no orbital, as between the atoms. Most metals' empty p shells aren't projected on, so their neighbours' counts and shares take in part of that weight.", "The d shell of Sc is wide enough to take in part of the neighbours' states, so its weight in the filled states and at the Fermi level can be too high."], "structure": {"cell": {"a": 16.821, "b": 4.208, "c": 6.552}, "sites": [["Sc", "4c", 0.1414, 0.25, 0.0219], ["Pd", "4c", 0.2154, 0.25, 0.538], ["Pd", "4c", 0.4608, 0.25, 0.743], ["Al", "4c", 0.0681, 0.25, 0.486], ["Al", "4c", 0.3069, 0.25, 0.2398], ["Al", "4c", 0.3133, 0.25, 0.8289], ["Al", "4c", 0.4653, 0.25, 0.3533]], "relaxed_in": "r²SCAN", "starting_structure": "a guess, made by putting other elements into a known structure and scaling its cell"}, "values": {"filled_shells": {"Sc 3d": {"electrons_per_atom": 1.9, "centre_eV": -1.82, "lower_mark_eV": -5.6, "upper_mark_eV": -0.2}, "Pd 4d": {"electrons_per_atom": 9.3, "centre_eV": -4.3, "lower_mark_eV": -5.6, "upper_mark_eV": -2.8}, "Al 3p": {"electrons_per_atom": 2.2, "centre_eV": -3.42, "lower_mark_eV": -7.2, "upper_mark_eV": -0.7}}, "states_at_the_fermi_level_per_eV_per_atom": 0.4, "mean_states_per_eV_per_atom_in_ranges_from_the_fermi_level": {"−1.5 to 0 eV": 0.45, "−0.3 to 0 eV": 0.38, "0 to 0.3 eV": 0.42, "0 to 1.5 eV": 0.31}, "shares_at_the_fermi_level_percent": {"Al 3p": 44, "Sc 3d": 31, "Pd 4d": 10, "the rest": 15}, "states_at_the_fermi_level_per_eV_per_atom_of_its_element": {"Sc 3d": 0.85, "Pd 4d": 0.14, "Al 3p": 0.31}}, "ground_state": {"method": "r²SCAN", "program": "our DFT code", "energy_above_hull_meV_per_atom": 45, "magnetic_order": "none"}, "notes_on_the_results": {"notes": ["Within 1.5 eV of the Fermi level the density of states, per eV and atom and averaged over about 0.1 eV, is highest (0.56) at −0.95 eV. Within 1.5 eV of the Fermi level it is lowest (0.14) at +1.25 eV."]}, "run_times": {"this_property": ["Our DFT code, r²SCAN single point with density of states (28 atoms, 162 k-points, 640-point k-mesh for the density of states): 2.9 min on 16 vCPUs (Intel Xeon)."]}}